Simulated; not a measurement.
{"series": "Local modes of C_O–Mg_Si in α-quartz SiO₂, by charge", "what_changes": "the charge", "about": "These values are gathered from the members' own records, and the series may have further members that aren't given here. A pair of members is compared in the methods that have both. The methods disagree on it if two put it in opposite orders, each by more than any stated margin, and it's otherwise too close to tell if one is within that margin. Signs are counted likewise. A percentage is null where the mean size is within the margin. Agreement between methods doesn't show that they're right.", "quantities": [{"quantity": "the harmonic wavenumber of the highest local vibrational mode of the defect's light atoms and their neighbours, in cm⁻¹", "methods_and_checks": ["Plane-wave PAW DFT in VASP, by finite displacements, in cells of 64 to 224 sites. Each method relaxes the defect itself, on one fixed lattice. A mode counts as local only outside the host's phonon bands, so a defect with none may still vibrate faster than one whose mode lies in a gap between them. Another method's value is for the mode that is highest in r²SCAN, though it may not be that method's own highest. It's r²SCAN's value times their ratio, which may be from a smaller cell or fewer k-points. A small v is a vacancy. For modes of heavier atoms, r²SCAN passed a check against 45 measured lines in semiconductors, with none in an oxide. It found no mode for one. Its harmonic values of the rest were 2.0% off on average and 9% at worst, and its changes between defects in one host were 8% off, with the right sign in 269 of the 270 that were over 3%. HSE06 was about 2% off, and PBEsol and RPBE 3 to 4% too low."], "members": [{"member": "0", "note": "In r²SCAN it lies 5% above the host's phonon bands, but so near them that the longest longitudinal optical waves, which the cell lacks, may reach it. The light atom with the largest share is C (58%), which is nearest to O at 1.37 Å and Si at 1.85 Å. Its spin is undecided.", "r²SCAN": 1287.0, "HSE06": 1340.0, "PBEsol": 1322.0, "RPBE": 1279.0}, {"member": "+1", "note": "In r²SCAN it lies 3% above the host's phonon bands, but so near them that the longest longitudinal optical waves, which the cell lacks, may reach it. The light atom with the largest share is C (43%), which is nearest to O at 1.35 Å and O at 1.46 Å.", "r²SCAN": 1268.0, "HSE06": 1309.0, "PBEsol": 1263.0, "RPBE": 1221.0}], "agreement": {"margin": 10.0, "all methods": {"on_each_member's_sign": {"agree": 2, "disagree": 0}, "on_each_pair's_order": {"agree": 1, "disagree": 0}}, "HSE06 against r²SCAN": {"on_each_member's_sign": {"agree": 2, "disagree": 0}, "on_each_pair's_order": {"agree": 1, "disagree": 0}, "mean_difference": 47.0, "mean_absolute_difference_as_percent_of_the_mean_size": 3.7, "mean_absolute_difference_in_changes_between_members_as_percent_of_their_mean_size": 63.2}, "PBEsol against r²SCAN": {"on_each_member's_sign": {"agree": 2, "disagree": 0}, "on_each_pair's_order": {"agree": 1, "disagree": 0}, "mean_difference": 15.0, "mean_absolute_difference_as_percent_of_the_mean_size": 1.6, "mean_absolute_difference_in_changes_between_members_as_percent_of_their_mean_size": 210.5}, "RPBE against r²SCAN": {"on_each_member's_sign": {"agree": 2, "disagree": 0}, "on_each_pair's_order": {"agree": 1, "disagree": 0}, "mean_difference": -27.5, "mean_absolute_difference_as_percent_of_the_mean_size": 2.2, "mean_absolute_difference_in_changes_between_members_as_percent_of_their_mean_size": 205.3}}}]}